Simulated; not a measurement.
{"series": "Adsorption of In(NMe2)3 on bare oxides", "what_changes": "the oxide", "about": "These values are gathered from the members' own records, and the series may have further members that aren't given here. A pair of members is compared in the methods that have both. The methods disagree on it if two put it in opposite orders, each by more than any stated margin, and it's otherwise too close to tell if one is within that margin. Signs are counted likewise. A percentage is null where the mean size is within the margin. Agreement between methods doesn't show that they're right.", "quantities": [{"quantity": "adsorption energy, in eV", "methods_and_checks": ["Plane-wave PAW DFT, with one adsorbate in a periodic slab's cell. A learned potential proposed the poses, r²SCAN+rVV10 relaxed the best, and the other functionals took its lowest structure, which they relaxed again on metals and left as it was elsewhere, so another form may be lower in them. Each value is for the lowest structure found in which the adsorbate stays whole, counted from the clean slab and the free adsorbate, and is negative for binding. A member that reacted in every start, or in effect in its lowest structure, is missing. Reactions weren't searched for and no barrier was calculated, so a member with no remark on a lower product may be only metastable too. Members can also differ in their cell, as each one's coverage shows, and unlike surfaces in their slab's thickness and in how fully they're ended."], "members": [{"member": "bare wurtzite ZnO(10-10)", "note": "0.5 per nm²; In bonded to the surface's O at 2.19 Å; counted from the monomer, though its vapour can be largely dimers; its class is unchecked against measurements", "r²SCAN+rVV10": -4.5, "rev-vdW-DF2": -3.86, "RPBE-D3": -4.23, "HSE06-D3": -4.28, "ωB97M-V": -4.44}, {"member": "bare β-Ga₂O₃(010)", "note": "0.7 per nm²; In bonded to the surface's O at 2.08 Å; counted from a metastable form of the clean slab; counted from the monomer, though its vapour can be largely dimers; its class is unchecked against measurements", "r²SCAN+rVV10": -6.06, "rev-vdW-DF2": -5.23, "RPBE-D3": -4.74, "HSE06-D3": -5.87, "ωB97M-V": -6.03}, {"member": "bare bixbyite In₂O₃(111)", "note": "0.6 per nm²; In bonded to the surface's O at 2.15 Å; counted from the monomer, though its vapour can be largely dimers; its class is unchecked against measurements", "r²SCAN+rVV10": -4.04, "rev-vdW-DF2": -3.27, "RPBE-D3": -3.0, "HSE06-D3": -4.02, "ωB97M-V": -4.11}], "agreement": {"margin": 0.05, "all methods": {"on_each_member's_sign": {"agree": 3, "disagree": 0}, "on_each_pair's_order": {"agree": 3, "disagree": 0}}, "rev-vdW-DF2 against r²SCAN+rVV10": {"on_each_member's_sign": {"agree": 3, "disagree": 0}, "on_each_pair's_order": {"agree": 3, "disagree": 0}, "mean_difference": 0.747, "mean_absolute_difference_as_percent_of_the_mean_size": 15.3, "mean_absolute_difference_in_changes_between_members_as_percent_of_their_mean_size": 9.4}, "RPBE-D3 against r²SCAN+rVV10": {"on_each_member's_sign": {"agree": 3, "disagree": 0}, "on_each_pair's_order": {"agree": 3, "disagree": 0}, "mean_difference": 0.877, "mean_absolute_difference_as_percent_of_the_mean_size": 18.0, "mean_absolute_difference_in_changes_between_members_as_percent_of_their_mean_size": 52.0}, "HSE06-D3 against r²SCAN+rVV10": {"on_each_member's_sign": {"agree": 3, "disagree": 0}, "on_each_pair's_order": {"agree": 3, "disagree": 0}, "mean_difference": 0.143, "mean_absolute_difference_as_percent_of_the_mean_size": 2.9, "mean_absolute_difference_in_changes_between_members_as_percent_of_their_mean_size": 9.9}, "ωB97M-V against r²SCAN+rVV10": {"on_each_member's_sign": {"agree": 3, "disagree": 0}, "on_each_pair's_order": {"agree": 3, "disagree": 0}, "mean_difference": 0.00667, "mean_absolute_difference_as_percent_of_the_mean_size": 1.1, "mean_absolute_difference_in_changes_between_members_as_percent_of_their_mean_size": 6.4}}}]}